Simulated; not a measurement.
{"material": "P6₃/mmc NiAs(10-10) on C2/c Ta₂O₅(100)", "family": "metals on semiconductors and insulators", "design": {"substrate": "Ta2O5", "film": "NiAs", "fit": 1}, "method": "One abrupt interface between two stoichiometric slabs in vacuum, at 0 K, with the film strained to the substrate. Indices are on the axes of each space group's standard setting. Each crystal was relaxed beforehand in r²SCAN+rVV10 in VASP. The learned potential PET-MAD ranked its faces and endings, and with D3 chose the arrangement, and but for magnetic metals and some other magnets set the film's thinning and inner displacements and each slab's far face, which DFT holds as they are. r²SCAN+rVV10 in our DFT code (PAW, 480 eV, dipole correction) relaxed up to 6 Å on each side of the interface, and the same atoms of each slab alone, for up to three pairs of endings. The values are those of the pair with the highest work of separation less the cost of its two cuts, which is the potential's less what the bare slabs gain in DFT. Band edges are those of the unstrained bulk crystals in HSE06, plus any spin–orbit shift from r²SCAN in VASP, lined up by the atoms' potentials in each slab's middle, and followed to the interface along any field there.", "check_against_measurements": {"summary": "The barriers were compared with published measurements on 249 pairs, whatever face was measured and with a pair's two barriers related by its measured gap, and were 0.45 eV off for electrons and 0.53 for holes (root mean square), with the largest misses on wide gaps. Their differences between two substrates under one metal beat predicting none, though for electrons only narrowly without the gaps of over 5 eV, but those between two metals on one substrate didn't: they were 0.44 eV off against 0.38, though 70% of those measured at 0.2 eV or more had the right sign. The works were compared with those of 62 pairs, mostly from liquid drops on ceramics or glass and then raised by 28% (the median by which the solid metals' calculated surface energies exceed their liquids' measured surface tensions), and were 0.76 J/m² too high on average, most of all on nitrides, SiC and diamond, and their differences were worse than predicting none (1.04 against 0.54 J/m²). The dipole is unchecked. Where two metals' barriers were calculated to differ by 0.65 eV or more, the measured difference was typically a third of that, so a ranking of metals is the calculation's, and may not hold in real contacts. The 25 electron barriers that were calculated at 0.6 eV or less, with 1.5 eV or more for holes, were 0.5 eV too low on average. About a fifth of the library was added after this comparison: most of its magnets, ordered alloys and semimetals, every crystal of over 24 atoms, and those with Pr, Nd or a noble gas. Eleven electron barriers with those metals, seven of them Cr's, were then 0.77 eV off, or 0.43 without Cr on BN, which was 2.2 eV too low. Three more were stopped unfinished.", "properties": {"electron barrier": {"bar": "missed, with an error in a change of substrate of 0.63 eV, against a bar of 0.40 and 1.31 for predicting no change", "least_change_taken_as_resolved": "0.65 eV"}, "hole barrier": {"bar": "missed, with an error in a change of substrate of 0.80 eV, against a bar of 0.40 and 1.71 for predicting no change", "least_change_taken_as_resolved": "0.8 eV"}}, "failed": {"a barrier's change between two metals on one substrate": "an error of 0.44 eV, against a bar of 0.40 and 0.38 for predicting no change", "work of separation": "an error in a change of 1.04 J/m², against a bar of 0.45 and 0.54 for predicting no change"}}, "known_limit": "Against measurements of liquid metals on crystals with a gap, this method's works of separation did worse than predicting no change. They are those of ideal, clean faces, and can be many times the measured ones, above all on diamond, SiC and nitrides. Our DFT code often warns that a k-mesh, which is shifted off Γ, lacks the crystal's symmetry. For 107 bulk crystals with that warning, the HSE06 gaps were within 0.1 eV of VASP's. Its effect on the slabs is untested.", "warnings": ["This is the B form of Ta₂O₅, which is made under pressure, and not the form of usual films.", "Nothing tests how far the two crystals would react in time, or whether this interface could be grown. Other faces, endings or oxygen contents can give very different values."], "substrate": {"formula": "Ta2O5", "space_group": "C2/c", "lattice_lengths_A": [12.798, 4.838, 5.511], "face": "(100)", "cells_in_the_ending": 1, "outer_planes_before_relaxing": "O₂, Ta₂ at 0.8 Å, O₂ at 1.2 Å, O₂ at 2.5 Å", "on_the_relaxed_bare_face": "each element's outermost atom lies at a depth of 0.0 Å for O and 0.8 Å for Ta", "hse06_gap_eV": 4.69, "r2scan_rvv10_gap_without_spin_orbit_coupling_eV": 3.68, "spin_orbit_coupling_included": true, "bare_ionisation_energy_eV": 8.86, "bare_electron_affinity_eV": 4.18}, "film": {"formula": "NiAs", "space_group": "P6_3/mmc", "lattice_lengths_A": [3.593, 3.593, 4.999], "face": "(10-10)", "cells_in_the_ending": 1, "outer_planes_before_relaxing": "As, Ni₂ at 1.0 Å, As at 2.1 Å", "on_the_relaxed_bare_face": "each element's outermost atom lies at a depth of 0.0 Å for As and 1.0 Å for Ni", "note": "The lattice lengths are the unstrained crystal's, and the bare levels the strained film's.", "bare_work_function_eV": 5.06}, "fit": "3 cells of NiAs(10-10) on 2 of Ta₂O₅(100), with [0001] along [010], in 53.3 Å² and 132 atoms; the film is strained by +2.2% and −3.2% in the plane and +0.5% along its normal", "values": {"electron_barrier_eV": 1.47, "hole_barrier_eV": 3.21, "work_of_separation_J_per_m2": 0.51, "shortest_distance_across_A": 3.03, "interface_dipole_eV": -0.59}, "standard_errors": {}, "definitions": {"electron_barrier_eV": "The substrate's conduction edge less the Fermi level.", "hole_barrier_eV": "The Fermi level less the substrate's valence edge.", "work_of_separation_J_per_m2": "The energy to part the interface into two relaxed slabs, with the film still strained.", "shortest_distance_across_A": "The shortest distance between an atom of the substrate and one of the film.", "interface_dipole_eV": "How far joining raises the film's levels against the substrate's, from where a common vacuum level puts them."}, "search": ["the learned potential PET-MAD, with D3's dispersion, relaxed 32 placings, and has a work of separation of 0.54 J/m² for this one", "Ta₂O₅ ends, before relaxing and in one cell of its face, in O₂, Ta₂ at 0.8 Å, O₂ at 1.2 Å, O₂ at 2.5 Å", "NiAs ends, before relaxing and in one cell of its face, in As, Ni₂ at 1.0 Å, As at 2.1 Å"], "other_endings": [], "bonding": "shortest distance across 3.03 Å (As–Ta, the film's atom first); contacts within 1.17 times their covalent radii and 0.7 Å of both atoms' shortest: As–Ta 5.6 per nm² at 3.03–3.19 Å", "structure": {"cell_A": [[4.838, 0.0, 0.0], [0.0, 11.022, 0.0], [0.0, 0.0, 44.8]], "symbols": "O O Ta Ta O O O O O O Ta Ta O O O O Ta Ta O O O O O O Ta Ta O O O O Ta Ta O O O O O O Ta Ta O O O O Ta Ta O O O O O O Ta Ta O O O O Ta Ta O O O O O O Ta Ta O O O O Ta Ta O O O O O O Ta Ta O O As Ni Ni As As Ni Ni As As Ni Ni As As Ni Ni As As Ni Ni As As Ni Ni As As Ni Ni As As Ni Ni As As Ni Ni As As Ni Ni As As Ni Ni As As Ni Ni As", "substrate_atoms": 84, "positions_from_the_learned_potential_A": [[0.14, 5.14, 7.07], [4.69, 2.39, 7.07], [1.07, 3.65, 7.88], [3.75, 0.89, 7.88], [2.27, 2.12, 7.89], [2.56, 4.88, 7.88], [4.34, 0.99, 9.67], [0.49, 3.74, 9.68], [2.7, 2.86, 11.01], [2.14, 0.11, 11.01], [3.64, 1.34, 11.41], [1.2, 4.09, 11.41], [4.49, 5.05, 12.22], [0.35, 2.29, 12.22], [2.77, 1.22, 13.33], [2.07, 3.98, 13.33], [3.61, 4.94, 14.14], [1.23, 2.19, 14.14], [4.56, 3.41, 14.53], [0.27, 0.66, 14.53], [1.96, 2.55, 15.87], [2.88, 5.3, 15.87], [0.27, 4.44, 17.22], [4.56, 1.68, 17.22], [1.23, 2.91, 17.6], [3.61, 0.15, 17.6], [2.07, 1.12, 18.42], [2.77, 3.88, 18.42], [0.35, 2.8, 19.54], [4.49, 0.05, 19.54], [1.19, 1.0, 20.36], [3.64, 3.74, 20.34], [2.14, 4.98, 20.74], [2.7, 2.22, 20.74], [4.35, 4.1, 22.08], [0.51, 1.36, 22.12], [2.54, 0.21, 23.77], [2.25, 3.03, 23.79], [3.74, 4.24, 23.86], [1.09, 1.48, 23.92], [4.65, 2.73, 24.72], [0.21, 5.48, 24.62], [0.14, 10.65, 7.07], [4.69, 7.9, 7.07], [1.07, 9.16, 7.88], [3.75, 6.4, 7.88], [2.27, 7.63, 7.89], [2.56, 10.39, 7.88], [4.34, 6.5, 9.67], [0.49, 9.25, 9.68], [2.7, 8.37, 11.01], [2.14, 5.62, 11.01], [3.64, 6.85, 11.41], [1.2, 9.61, 11.41], [4.49, 10.56, 12.22], [0.35, 7.8, 12.22], [2.77, 6.73, 13.33], [2.07, 9.49, 13.33], [3.61, 10.45, 14.14], [1.23, 7.7, 14.14], [4.56, 8.93, 14.53], [0.27, 6.17, 14.53], [1.96, 8.06, 15.87], [2.88, 10.81, 15.87], [0.27, 9.95, 17.22], [4.56, 7.19, 17.22], [1.23, 8.42, 17.6], [3.61, 5.66, 17.6], [2.07, 6.63, 18.42], [2.77, 9.39, 18.42], [0.34, 8.31, 19.52], [4.49, 5.55, 19.53], [1.21, 6.5, 20.3], [3.64, 9.26, 20.33], [2.14, 10.49, 20.74], [2.69, 7.74, 20.74], [4.38, 9.65, 22.06], [0.42, 6.88, 22.01], [2.61, 5.8, 23.68], [2.29, 8.49, 23.69], [3.76, 9.73, 23.83], [1.08, 6.98, 23.75], [4.73, 8.23, 24.63], [0.1, 10.99, 24.72], [0.15, 10.64, 37.73], [3.8, 1.45, 36.7], [1.33, 1.46, 36.7], [2.56, 3.29, 35.9], [0.15, 1.45, 34.68], [3.77, 3.29, 33.71], [1.36, 3.29, 33.72], [2.57, 1.45, 32.7], [0.15, 10.64, 31.64], [3.8, 1.46, 30.62], [1.38, 1.45, 30.64], [2.61, 3.29, 29.67], [0.31, 1.46, 28.47], [3.75, 10.81, 27.6], [1.38, 10.54, 27.68], [2.36, 1.47, 26.62], [0.15, 3.29, 37.73], [3.8, 5.12, 36.7], [1.33, 5.13, 36.7], [2.56, 6.96, 35.9], [0.15, 5.13, 34.68], [3.77, 6.96, 33.71], [1.36, 6.97, 33.72], [2.57, 5.13, 32.7], [0.15, 3.29, 31.64], [3.76, 5.17, 30.63], [1.33, 5.08, 30.61], [2.47, 6.97, 29.65], [4.83, 5.12, 28.44], [3.75, 3.11, 27.62], [1.38, 3.43, 27.71], [2.66, 5.08, 26.63], [0.15, 6.96, 37.73], [3.8, 8.8, 36.7], [1.33, 8.8, 36.7], [2.56, 10.64, 35.9], [0.15, 8.8, 34.68], [3.77, 10.63, 33.71], [1.36, 10.64, 33.72], [2.57, 8.8, 32.7], [0.15, 6.96, 31.64], [3.76, 8.75, 30.62], [1.34, 8.84, 30.62], [2.63, 10.63, 29.65], [0.06, 8.8, 28.43], [3.7, 7.0, 27.64], [1.33, 6.9, 27.6], [2.58, 8.84, 26.66]], "relaxed_positions_A": [[0.14, 5.14, 7.07], [4.69, 2.39, 7.07], [1.07, 3.65, 7.88], [3.75, 0.89, 7.88], [2.27, 2.12, 7.89], [2.56, 4.88, 7.88], [4.34, 0.99, 9.67], [0.49, 3.74, 9.68], [2.7, 2.86, 11.01], [2.14, 0.11, 11.01], [3.64, 1.34, 11.41], [1.2, 4.09, 11.41], [4.49, 5.05, 12.22], [0.35, 2.29, 12.22], [2.77, 1.22, 13.33], [2.07, 3.98, 13.33], [3.61, 4.94, 14.14], [1.23, 2.19, 14.14], [4.56, 3.41, 14.53], [0.27, 0.66, 14.53], [1.96, 2.55, 15.87], [2.88, 5.3, 15.87], [0.27, 4.44, 17.22], [4.56, 1.68, 17.22], [1.23, 2.91, 17.6], [3.61, 0.15, 17.6], [2.07, 1.12, 18.42], [2.77, 3.88, 18.42], [0.35, 2.81, 19.54], [4.49, 0.06, 19.53], [1.18, 1.02, 20.37], [3.65, 3.76, 20.35], [2.14, 5.0, 20.73], [2.7, 2.24, 20.73], [4.36, 4.09, 22.08], [0.51, 1.36, 22.12], [2.55, 0.2, 23.76], [2.26, 3.01, 23.79], [3.75, 4.24, 23.87], [1.1, 1.47, 23.93], [4.66, 2.72, 24.71], [0.22, 5.46, 24.62], [0.14, 10.65, 7.07], [4.69, 7.9, 7.07], [1.07, 9.16, 7.88], [3.75, 6.4, 7.88], [2.27, 7.63, 7.89], [2.56, 10.39, 7.88], [4.34, 6.5, 9.67], [0.49, 9.25, 9.68], [2.7, 8.37, 11.01], [2.14, 5.62, 11.01], [3.64, 6.85, 11.41], [1.2, 9.61, 11.41], [4.49, 10.56, 12.22], [0.35, 7.8, 12.22], [2.77, 6.73, 13.33], [2.07, 9.49, 13.33], [3.61, 10.45, 14.14], [1.23, 7.7, 14.14], [4.56, 8.93, 14.53], [0.27, 6.17, 14.53], [1.96, 8.06, 15.87], [2.88, 10.81, 15.87], [0.27, 9.95, 17.22], [4.56, 7.19, 17.22], [1.23, 8.42, 17.6], [3.61, 5.66, 17.6], [2.07, 6.63, 18.42], [2.77, 9.39, 18.42], [0.34, 8.32, 19.52], [4.49, 5.56, 19.52], [1.2, 6.52, 20.31], [3.65, 9.29, 20.34], [2.15, 10.51, 20.74], [2.69, 7.76, 20.73], [4.38, 9.64, 22.07], [0.41, 6.87, 22.01], [2.61, 5.78, 23.66], [2.3, 8.47, 23.64], [3.76, 9.72, 23.85], [1.09, 6.98, 23.75], [4.73, 8.21, 24.63], [0.13, 10.97, 24.71], [0.13, 10.65, 37.77], [3.78, 1.46, 36.74], [1.31, 1.47, 36.73], [2.55, 3.3, 35.93], [0.13, 1.46, 34.72], [3.75, 3.3, 33.75], [1.34, 3.3, 33.75], [2.55, 1.46, 32.73], [0.13, 10.65, 31.67], [3.77, 1.47, 30.67], [1.35, 1.46, 30.65], [2.59, 3.31, 29.71], [0.2, 1.47, 28.47], [3.72, 10.74, 27.62], [1.34, 10.58, 27.74], [2.37, 1.47, 26.68], [0.13, 3.3, 37.77], [3.78, 5.13, 36.74], [1.31, 5.14, 36.73], [2.55, 6.97, 35.93], [0.13, 5.14, 34.72], [3.75, 6.97, 33.75], [1.34, 6.98, 33.75], [2.55, 5.14, 32.73], [0.13, 3.3, 31.67], [3.75, 5.18, 30.65], [1.32, 5.1, 30.66], [2.46, 6.98, 29.69], [4.89, 5.15, 28.45], [3.72, 3.22, 27.64], [1.35, 3.38, 27.73], [2.59, 5.1, 26.66], [0.13, 6.98, 37.77], [3.78, 8.81, 36.74], [1.31, 8.82, 36.73], [2.55, 10.65, 35.93], [0.13, 8.81, 34.72], [3.75, 10.65, 33.75], [1.34, 10.65, 33.75], [2.55, 8.81, 32.73], [0.13, 6.97, 31.67], [3.75, 8.76, 30.66], [1.32, 8.85, 30.66], [2.61, 10.64, 29.7], [0.05, 8.81, 28.45], [3.69, 6.98, 27.67], [1.33, 6.97, 27.61], [2.55, 8.86, 26.67]], "largest_force_eV_per_A": 0.039}, "run_times": ["structure search with the learned potential PET-MAD and D3 (132 atoms): 443 s on 16 vCPUs (AMD EPYC).", "r²SCAN+rVV10 potentials and edges of a bulk crystal in our DFT code (14 atoms): 9 s on 16 vCPUs (Intel Xeon).", "HSE06 band edges of a bulk crystal in our DFT code (14 atoms): 10 s on 16 vCPUs (AMD EPYC).", "r²SCAN+rVV10 relaxation of a slab in our DFT code, 3 runs (48 to 132 atoms): 35 to 1,195 s each on 16 vCPUs (AMD EPYC, Intel Xeon).", "r²SCAN+rVV10 single point of a slab in our DFT code, 3 runs (48 to 132 atoms): 72 to 484 s each on 16 vCPUs (AMD EPYC, Intel Xeon)."]}